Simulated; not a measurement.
{"formula": "CsGd(SO4)2", "space_group": "P-3", "property": "effective masses", "method": {"name": "r²SCAN without spin–orbit coupling or phonons, as the bare bands' conductivity masses, averaged over each edge's carriers at 300 K", "program": "The DFT code and BoltzTraP2 26.3.1"}, "notes": ["A carrier's mass is the harmonic mean over directions.", "The distance to the next band is the least at one k-point, among the states within 0.1 eV of the edge.", "A density-of-states mass is that of one band with both spins which would hold as many carriers.", "Spin–orbit coupling on its heavy atoms can change the masses markedly.", "The moments are held in their order, which a real crystal may have lost at 300 K. Another order, even of nearly the same energy, can halve or double a heavy mass.", "Values are capped at 50 mₑ. A heavier mass is only rough, and the interpolation's noise can make it far too light.", "The remaining notes are on the crystal's structure and ground state.", "The gap in r²SCAN is typically 20 to 30% too narrow, by our tests.", "r²SCAN can choose the wrong magnetic order, or give one to a crystal that really has none."], "caution": "Some of these results are doubtful; see the notes after them.", "structure": {"cell": {"a": 5.361, "c": 8.753}, "sites": [["Cs", "1a", 0, 0, 0], ["Gd", "1b", 0, 0, 0.5], ["S", "2d", "1/3", "2/3", 0.2812], ["O", "2d", "1/3", "2/3", 0.1156], ["O", "6g", 0.1145, 0.3798, 0.3415]], "relaxed_in": "r²SCAN", "starting_structure": "a guess, made by putting other elements into another crystal's structure, and relaxing or resizing it with learned potentials"}, "values": {"electron_mass_mₑ": "over 50", "electron_masses_by_direction_mₑ": {"in the ab plane": "over 50", "along c": "over 50"}, "electron_density_of_states_mass_mₑ": 31, "effective_density_of_conduction_states_at_300_K_per_cm3": 4.2e+21, "conduction_bottom_at": "A", "distance_to_the_next_conduction_band_of_its_spin_eV": 0.05, "distance_to_the_conduction_bottom_of_the_other_spin_eV": 1.43, "hole_mass_mₑ": 12, "hole_masses_by_direction_mₑ": {"in the ab plane": 10, "along c": 17}, "hole_density_of_states_mass_mₑ": 21, "effective_density_of_valence_states_at_300_K_per_cm3": 2.4e+21, "valence_top_at": "Γ", "distance_to_the_next_valence_band_of_its_spin_eV": 0.0, "distance_to_the_valence_top_of_the_other_spin_eV": 0.0}, "ground_state": {"method": "r²SCAN", "program": "dft", "energy_above_hull_meV_per_atom": 0, "magnetic_order": "ferromagnetic", "kind_of_order_is_decided_in_this_method": false}, "notes_on_the_results": {"notes": ["The conduction band comes within 0.02 eV of its bottom at Γ too.", "Electrons, whose edge lies at A: 1100 mₑ in the ab plane and 5000 along c, with a harmonic mean of 1500. Their band comes within 0.02 eV of that edge at Γ, where the gap counts as direct. Their density-of-states mass, that of one band with both spins which would hold as many carriers as all their valleys do, is 30.5 mₑ. At the edge's own wavevector, the next band of its spin lies 0.09 eV higher. Among the states within 0.1 eV of the edge, that vertical distance falls to about 0.05 eV. The other spin's edge lies about 1.43 eV higher.", "Two bands of one spin meet at the valence top, to within 5 meV.", "HSE06 puts the conduction bottom in the other spin, so the electrons' masses may differ from these.", "The conduction bottom is probably gadolinium's empty 4f level, as it chiefly was in 161 of the 162 similar crystals with such heavy electrons whose edges we analysed. The electrons' masses then depend strongly on where that level falls, and in one repeat a second code's was nearly three times as heavy.", "The remaining notes are on the crystal's structure and ground state.", "The magnetic order is undecided, since the lowest states are too close to rank with confidence."], "on_the_method": {"known_error": "We have no test on magnets or on bands as narrow as its electrons' and holes', whose masses depend strongly on the functional, and whose real carriers often hop as small polarons."}}, "run_times": {"this_property": ["r²SCAN single point with band energies, 6 runs (12 atoms, 192 k-points, spin-polarised): from 9 s (bands at 52 k-points) to 34 s (bands at 320 k-points) on 16 vCPUs, summing to 1.9 min.", "BoltzTraP2, band interpolation and Boltzmann transport (12 atoms, 19 bands, 373 irreducible k-points): 9 s on 4 vCPUs (AMD EPYC).", "Together these used 31 vCPU-minutes."]}}